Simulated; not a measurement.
{"series": "Wet etching by F⁻, with no further water molecules: Si(SiH₃)–SiH₃, with H or OH on the centre", "what_changes": "the number of OH groups on the centre", "about": "These values are gathered from the members' own records, and the series may have further members that aren't given here. A pair of members is compared in the methods that have both. The methods disagree on it if two put it in opposite orders, each by more than any stated margin, and it's otherwise too close to tell if one is within that margin. Signs are counted likewise. A percentage is null where the mean size is within the margin. Agreement between methods doesn't show that they're right.", "quantities": [{"quantity": "the free-energy barrier at 25 °C, in kJ/mol, as the largest rise from the separate reactants, their complex or an intermediate", "methods_and_checks": ["Each cluster is a free molecule, whose name gives the bond that breaks after a dash, or as atoms 1 and 2 of its SMILES, and one step's rate isn't a film's etch rate. The functionals' values are def2-TZVPD single points by PySCF 2.15.1, in SMD water unless another continuum is named, on B3LYP-D4's structures, which a learned potential proposed, and with B3LYP-D4's vibrations. Any CCSD(T) is Psi4 1.11's DLPNO, with MP2's correction to the basis limit and ωB97M-V's solvation. The separate reactants are the cluster alone, and the etchant with its waters, each at 1 mol/L but for water, which is pure. Every method's barrier is along the path whose top is the lowest found by ωB97M-V, though it may start from a minimum beside that path, and every method's highest free energy is on that same path, which needn't be the lowest by the other methods. These calculations missed their check against measurements. ωB97M-V's barriers are 13 kJ/mol (17%) off on average for molecules in water, and order 49 of 53 clearly different pairs rightly, but its differences are about as far off as the measured ones are large. Against films' etch rates it's 27 kJ/mol (30%) off for Si, Ge and their compounds, and 44 (54%) too low for metals' oxides. It orders only 24 of 35 clear pairs of films rightly, and wrongly makes nitride faster than silica in dilute HF, and Ge slower than Si in H₂O₂.", "The continuum alone hydrates a small ion too weakly, so with few waters the separate reactants lie too high, by tens of kJ/mol where there are none, and the levels above them are too low. The barrier can still be much higher, with so little water to carry a proton or hydrate the group that leaves."], "members": [{"member": "SiH₂(SiH₃)–SiH₃", "note": "Associative. Its record lists a doubt.", "ωB97M-V": 51.1, "PBE0-D3(BJ)": 62.0, "r²SCAN-D4": 60.1, "LC-ωPBE-D3(BJ)": 66.2, "CCSD(T)": 50.4, "ωB97M-V in C-PCM": 52.2}, {"member": "Si(SiH₃)(OH)₂–SiH₃", "note": "Associative.", "ωB97M-V": 14.4, "PBE0-D3(BJ)": 25.5, "r²SCAN-D4": 21.7, "LC-ωPBE-D3(BJ)": 21.8, "CCSD(T)": 19.5, "ωB97M-V in C-PCM": 14.4}], "agreement": {"margin": 4.0, "all methods": {"on_each_member's_sign": {"agree": 2, "disagree": 0}, "on_each_pair's_order": {"agree": 1, "disagree": 0}}, "PBE0-D3(BJ) against ωB97M-V": {"on_each_member's_sign": {"agree": 2, "disagree": 0}, "on_each_pair's_order": {"agree": 1, "disagree": 0}, "mean_difference": 11.0, "mean_absolute_difference_as_percent_of_the_mean_size": 33.6, "mean_absolute_difference_in_changes_between_members_as_percent_of_their_mean_size": 0.5}, "r²SCAN-D4 against ωB97M-V": {"on_each_member's_sign": {"agree": 2, "disagree": 0}, "on_each_pair's_order": {"agree": 1, "disagree": 0}, "mean_difference": 8.15, "mean_absolute_difference_as_percent_of_the_mean_size": 24.9, "mean_absolute_difference_in_changes_between_members_as_percent_of_their_mean_size": 4.6}, "LC-ωPBE-D3(BJ) against ωB97M-V": {"on_each_member's_sign": {"agree": 2, "disagree": 0}, "on_each_pair's_order": {"agree": 1, "disagree": 0}, "mean_difference": 11.2, "mean_absolute_difference_as_percent_of_the_mean_size": 34.4, "mean_absolute_difference_in_changes_between_members_as_percent_of_their_mean_size": 21.0}, "CCSD(T) against ωB97M-V": {"on_each_member's_sign": {"agree": 2, "disagree": 0}, "on_each_pair's_order": {"agree": 1, "disagree": 0}, "mean_difference": 2.2, "mean_absolute_difference_as_percent_of_the_mean_size": 8.9, "mean_absolute_difference_in_changes_between_members_as_percent_of_their_mean_size": 15.8}, "ωB97M-V in C-PCM against ωB97M-V": {"on_each_member's_sign": {"agree": 2, "disagree": 0}, "on_each_pair's_order": {"agree": 1, "disagree": 0}, "mean_difference": 0.55, "mean_absolute_difference_as_percent_of_the_mean_size": 1.7, "mean_absolute_difference_in_changes_between_members_as_percent_of_their_mean_size": 3.0}}}, {"quantity": "the path's highest free energy above the separate reactants at 25 °C, in kJ/mol", "methods_and_checks": ["Each cluster is a free molecule, whose name gives the bond that breaks after a dash, or as atoms 1 and 2 of its SMILES, and one step's rate isn't a film's etch rate. The functionals' values are def2-TZVPD single points by PySCF 2.15.1, in SMD water unless another continuum is named, on B3LYP-D4's structures, which a learned potential proposed, and with B3LYP-D4's vibrations. Any CCSD(T) is Psi4 1.11's DLPNO, with MP2's correction to the basis limit and ωB97M-V's solvation. The separate reactants are the cluster alone, and the etchant with its waters, each at 1 mol/L but for water, which is pure. Every method's barrier is along the path whose top is the lowest found by ωB97M-V, though it may start from a minimum beside that path, and every method's highest free energy is on that same path, which needn't be the lowest by the other methods. These calculations missed their check against measurements. ωB97M-V's barriers are 13 kJ/mol (17%) off on average for molecules in water, and order 49 of 53 clearly different pairs rightly, but its differences are about as far off as the measured ones are large. Against films' etch rates it's 27 kJ/mol (30%) off for Si, Ge and their compounds, and 44 (54%) too low for metals' oxides. It orders only 24 of 35 clear pairs of films rightly, and wrongly makes nitride faster than silica in dilute HF, and Ge slower than Si in H₂O₂.", "The continuum alone hydrates a small ion too weakly, so with few waters the separate reactants lie too high, by tens of kJ/mol where there are none, and the levels above them are too low. The barrier can still be much higher, with so little water to carry a proton or hydrate the group that leaves."], "members": [{"member": "SiH₂(SiH₃)–SiH₃", "ωB97M-V": 24.4, "PBE0-D3(BJ)": 37.3, "r²SCAN-D4": 28.3, "LC-ωPBE-D3(BJ)": 54.3, "CCSD(T)": 28.3, "ωB97M-V in C-PCM": 23.5}, {"member": "Si(SiH₃)(OH)₂–SiH₃", "ωB97M-V": -24.4, "PBE0-D3(BJ)": -19.3, "r²SCAN-D4": -30.5, "LC-ωPBE-D3(BJ)": -14.8, "CCSD(T)": -20.8, "ωB97M-V in C-PCM": -24.3}], "agreement": {"margin": 4.0, "all methods": {"on_each_member's_sign": {"agree": 2, "disagree": 0}, "on_each_pair's_order": {"agree": 1, "disagree": 0}}, "PBE0-D3(BJ) against ωB97M-V": {"on_each_member's_sign": {"agree": 2, "disagree": 0}, "on_each_pair's_order": {"agree": 1, "disagree": 0}, "mean_difference": 9.0, "mean_absolute_difference_as_percent_of_the_mean_size": 36.9, "mean_absolute_difference_in_changes_between_members_as_percent_of_their_mean_size": 16.0}, "r²SCAN-D4 against ωB97M-V": {"on_each_member's_sign": {"agree": 2, "disagree": 0}, "on_each_pair's_order": {"agree": 1, "disagree": 0}, "mean_difference": -1.1, "mean_absolute_difference_as_percent_of_the_mean_size": 20.5, "mean_absolute_difference_in_changes_between_members_as_percent_of_their_mean_size": 20.5}, "LC-ωPBE-D3(BJ) against ωB97M-V": {"on_each_member's_sign": {"agree": 2, "disagree": 0}, "on_each_pair's_order": {"agree": 1, "disagree": 0}, "mean_difference": 19.8, "mean_absolute_difference_as_percent_of_the_mean_size": 80.9, "mean_absolute_difference_in_changes_between_members_as_percent_of_their_mean_size": 41.6}, "CCSD(T) against ωB97M-V": {"on_each_member's_sign": {"agree": 2, "disagree": 0}, "on_each_pair's_order": {"agree": 1, "disagree": 0}, "mean_difference": 3.75, "mean_absolute_difference_as_percent_of_the_mean_size": 15.4, "mean_absolute_difference_in_changes_between_members_as_percent_of_their_mean_size": 0.6}, "ωB97M-V in C-PCM against ωB97M-V": {"on_each_member's_sign": {"agree": 2, "disagree": 0}, "on_each_pair's_order": {"agree": 1, "disagree": 0}, "mean_difference": -0.4, "mean_absolute_difference_as_percent_of_the_mean_size": 2.0, "mean_absolute_difference_in_changes_between_members_as_percent_of_their_mean_size": 2.0}}}]}